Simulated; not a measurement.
{"formula": "Sc3Au9Zn2", "space_group": "Immm", "property": "Bader charges", "method": {"name": "r²SCAN, with Bader's analysis of the density", "program": "our DFT code", "known_error": "In our tests on over 100 crystals, our DFT code's and VASP's mean charges of an element differed by 0.01 e in the median, and by about 0.3 e at most, in perchlorates, where our DFT code's match a calculation with all the electrons."}, "notes": ["Sites are numbered by element in the order of the structure's list, and are given only where an element's atoms differ by 0.05 e or more.", "A Bader charge is not an oxidation state: in a salt it's usually smaller, and in an alloy it also counts how the atoms share the space.", "Our own script averages the atoms' charges, and gives any maximum of the density on a bond between two like atoms of a non-metal or metalloid to those atoms.", "Electrons between the atoms, as in an electride, count as an atom's unless the density has a maximum there.", "The values leave out spin–orbit coupling."], "caution": "The crystal's structure or ground state is in some doubt; see the notes after the results.", "values": {"mean_charges_e": {"Sc": 1.71, "Au": -0.71, "Zn": 0.61}, "charges_of_unlike_sites_e": {"Au1": -0.65, "Au2": -0.62, "Au3": -0.8}, "mean_basin_volumes_Å3": {"Sc": 10.7, "Au": 22.3, "Zn": 12.0}}, "structure": {"cell": {"a": 3.531, "b": 11.543, "c": 12.599}, "sites": [["Sc", "2a", 0, 0, 0], ["Sc", "4i", 0, 0, 0.2864], ["Au", "2d", 0.5, 0, 0.5], ["Au", "8l", 0, 0.3151, 0.1589], ["Au", "8l", 0, 0.3768, 0.3732], ["Zn", "4h", 0, 0.1831, 0.5]], "relaxed_in": "r²SCAN", "starting_structure": "a guess, made by putting other elements into a known structure and scaling its cell"}, "ground_state": {"method": "r²SCAN", "program": "our DFT code", "energy_above_hull_meV_per_atom": 111, "magnetic_order": "none"}, "notes_on_the_results": {"notes": ["The remaining notes are on the crystal's structure and ground state.", "The crystal's relaxation moved far from the starting structure."]}, "run_times": {"this_property": ["Our DFT code, r²SCAN single point with Bader charges (14 atoms, 375 k-points): 18 s on 16 vCPUs (Intel Xeon)."]}}